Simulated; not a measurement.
{"series": "Adsorption of single atoms on Ge(111), with one H on each top Ge atom", "what_changes": "the element", "about": "These values are gathered from the members' own records, and the series may have further members that aren't given here. A pair of members is compared in the methods that have both. The methods disagree on it if two put it in opposite orders, each by more than any stated margin, and it's otherwise too close to tell if one is within that margin. Signs are counted likewise. A percentage is null where the mean size is within the margin. Agreement between methods doesn't show that they're right.", "quantities": [{"quantity": "adsorption energy, in eV", "methods_and_checks": ["Plane-wave PAW DFT, with one adsorbate in a periodic slab's cell. A learned potential proposed the poses, r²SCAN+rVV10 relaxed the best, and the other functionals took its lowest structure, which they relaxed again on metals and left as it was elsewhere, so another form may be lower in them. Each value is for the lowest structure found in which the adsorbate stays whole, counted from the clean slab and the free adsorbate, and is negative for binding. A member that reacted in every start, or in effect in its lowest structure, is missing. Reactions weren't searched for and no barrier was calculated, so a member with no remark on a lower product may be only metastable too. Members can also differ in their cell, as each one's coverage shows, and unlike surfaces in their slab's thickness and in how fully they're ended."], "members": [{"member": "H", "note": "0.8 per nm²; H bonded to the surface's Ge at 1.55 Å, with 1 Ge–Ge bond of the slab opened; the search also met a lower product of a reaction, at -1.51 eV in r²SCAN+rVV10; its class is unchecked against measurements", "r²SCAN+rVV10": -0.84, "rev-vdW-DF2": -0.98, "RPBE-D3": -0.84, "HSE06-D3": -0.74, "ωB97M-V": -0.79}, {"member": "N", "note": "0.8 per nm²; N bonded to the surface's Ge at 1.81 Å, with 1 Ge–Ge bond of the slab opened; the search also met a lower product of a reaction, at -3.39 eV in r²SCAN+rVV10; its class is unchecked against measurements", "r²SCAN+rVV10": -2.56, "rev-vdW-DF2": -2.84, "RPBE-D3": -2.57, "HSE06-D3": -2.45, "ωB97M-V": -2.34}, {"member": "O", "note": "0.8 per nm²; O bonded to the surface's Ge at 1.77 Å, with 1 Ge–Ge bond of the slab opened; the search also met a lower product of a reaction, at -5.36 eV in r²SCAN+rVV10; its class is unchecked against measurements", "r²SCAN+rVV10": -4.59, "rev-vdW-DF2": -4.72, "RPBE-D3": -4.24, "HSE06-D3": -4.33, "ωB97M-V": -4.54}, {"member": "F", "note": "0.8 per nm²; F bonded to the surface's Ge at 1.85 Å; on a denser k-mesh than usual; this state may have a partly filled band, so its energy may depend more than usual on the coverage; the search also met a lower product of a reaction, at -3.01 eV in r²SCAN+rVV10; its class is unchecked against measurements; its own record has a doubt", "r²SCAN+rVV10": -2.88, "rev-vdW-DF2": -3.28, "RPBE-D3": -2.9}, {"member": "Cl", "note": "0.8 per nm²; Cl bonded to the surface's Ge at 2.21 Å, with 1 Ge–Ge bond of the slab opened; the search also met a lower product of a reaction, at -1.62 eV in r²SCAN+rVV10; its class is unchecked against measurements", "r²SCAN+rVV10": -1.43, "rev-vdW-DF2": -1.53, "RPBE-D3": -1.41, "HSE06-D3": -1.38, "ωB97M-V": -1.23}], "agreement": {"margin": 0.05, "all methods": {"on_each_member's_sign": {"agree": 5, "disagree": 0}, "on_each_pair's_order": {"agree": 10, "disagree": 0}}, "rev-vdW-DF2 against r²SCAN+rVV10": {"on_each_member's_sign": {"agree": 5, "disagree": 0}, "on_each_pair's_order": {"agree": 10, "disagree": 0}, "mean_difference": -0.21, "mean_absolute_difference_as_percent_of_the_mean_size": 8.5, "mean_absolute_difference_in_changes_between_members_as_percent_of_their_mean_size": 8.4}, "RPBE-D3 against r²SCAN+rVV10": {"on_each_member's_sign": {"agree": 5, "disagree": 0}, "on_each_pair's_order": {"agree": 10, "disagree": 0}, "mean_difference": 0.068, "mean_absolute_difference_as_percent_of_the_mean_size": 3.3, "mean_absolute_difference_in_changes_between_members_as_percent_of_their_mean_size": 8.6}, "HSE06-D3 against r²SCAN+rVV10": {"on_each_member's_sign": {"agree": 4, "disagree": 0}, "on_each_pair's_order": {"agree": 6, "disagree": 0}, "mean_difference": 0.13, "mean_absolute_difference_as_percent_of_the_mean_size": 5.5, "mean_absolute_difference_in_changes_between_members_as_percent_of_their_mean_size": 5.2}, "ωB97M-V against r²SCAN+rVV10": {"on_each_member's_sign": {"agree": 4, "disagree": 0}, "on_each_pair's_order": {"agree": 6, "disagree": 0}, "mean_difference": 0.13, "mean_absolute_difference_as_percent_of_the_mean_size": 5.5, "mean_absolute_difference_in_changes_between_members_as_percent_of_their_mean_size": 5.3}}}]}